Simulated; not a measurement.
{"formula": "CsScPo2", "space_group": "P6_3/mmc", "property": "band gap", "method": {"name": "HSE06, without phonons or spin–orbit coupling, but for the values that name the coupling", "program": "dft", "known_error": "We have no test against measurement on compounds of Po or At, and in our tests on 56 of Tl, Pb or Bi, HSE06 without spin–orbit coupling missed the measured gap by 0.5 eV on average, and was usually too wide."}, "notes": ["The change that spin–orbit coupling makes to the gap is from HSE06 made self-consistent with it.", "The gap with the coupling is the one to compare with measurement.", "In our tests on 16 gaps under 4 eV, HSE06 with the coupling was 0.2 eV narrower than measured on average, and it can be 1 eV narrower in an ionic crystal.", "The remaining notes are on the crystal's structure and ground state.", "Nearly all the compounds of Po from which the hull is built are copies of like elements' compounds, so a missing competing phase is likelier than usual."], "structure": {"cell": {"a": 4.422, "c": 17.921}, "sites": [["Cs", "2c", "1/3", "2/3", 0.25], ["Sc", "2a", 0, 0, 0], ["Po", "4f", "1/3", "2/3", 0.5924]], "relaxed_in": "r²SCAN+rVV10", "starting_structure": "a guess, made by putting other elements into another crystal's structure, with its cell estimated from like compounds, by learned potentials and a fit to DFT's volumes"}, "values": {"band_gap_eV": 1.34, "gap_type": "indirect", "valence_top_at": "Γ", "conduction_bottom_at": "M", "least_direct_gap_eV": 1.82, "least_direct_gap_at": "Γ", "band_gap_with_spin_orbit_eV": 0.47, "least_direct_gap_with_spin_orbit_eV": 0.93}, "ground_state": {"method": "r²SCAN+rVV10", "program": "dft", "energy_above_hull_meV_per_atom": 0, "band_gap_eV": 0.93, "band_gap_with_spin_orbit_eV": 0.14, "magnetic_order": "none"}, "run_times": {"this_property": ["HSE06 single point, 2 runs (8 atoms): 14 s (16 k-points) and 27 s (72 k-points) on 16 vCPUs (Intel Xeon).", "HSE06+SOC single point (8 atoms, 16 k-points): 74 s on 16 vCPUs (AMD EPYC).", "Together these used 31 vCPU-minutes."]}}